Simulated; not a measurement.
{"reaction": "MoOF4 + Si(NH2)(OSiH3)3 → MoO(NH2)F3 + SiF(OSiH3)3", "site": "Si(NH2)(OSiH3)3 stands for an amino group on oxide. The surface is silicon oxynitride.", "what": "Exchange. It breaks Mo–F and Si–N, and makes Mo–N and Si–F.", "about": "In area-selective deposition, unwanted growth often starts at a few sites or flaws of the surface that should stay bare. This is one first reaction at such a site, of a precursor, a fragment of one, an inhibitor, a co-reactant or a by-product. The second reactant is a small molecule that stands for one site of a surface, and its other groups only cap the bonds that would go on into the solid. It's free in the gas, so it lacks the solid's stiffness, crowding and neighbouring sites, and a cap that bends round and binds can set a value or a trend. Each molecule is taken as a monomer, though some dimerise, as many of Al's do. The entropies and rates are those of two free molecules, so they don't give a chance of sticking to a surface. The reaction was listed by rule, so the same pair may react faster in another way, and its molecules may never have been made. A complex may be held by a cap, and needn't be the lowest. Formulas show which atoms were joined at the start, and no multiple bonds.", "method": {"program": "PySCF 2.15.1, in Gaussian basis sets with density fitting. Elements beyond Kr have scalar-relativistic core potentials, and lighter ones no relativity.", "search": "The learned potential OrbMol-v2 searched each molecule's shapes, conformers and spins. It sought the path from random guesses with the bonds half made, and by drawing the free molecules together, and followed each saddle down on both sides. Isomers of one complex are taken to interconvert freely.", "structures": "The lowest few forms of each molecule and the lowest path's saddles were relaxed in ωB97X-D3(BJ), in def2-TZVP with def2-SVP on C and H. So were that path's intermediates, and the reactants' complex and the deepest one where the potential binds them by over 34 kJ/mol, in one whole spin. That functional also gave the harmonic vibrations (by finite differences), the dipoles, the Mayer bond orders and the Hirshfeld charges, whose free atoms are spherical, spin-restricted Hartree–Fock ones.", "energies": "Single points on those structures in def2-TZVPD, with no counterpoise correction. ωB97M-V is the main method, and each molecule has the spin that is lowest in it. Open shells are unrestricted, and so is a singlet saddle, pair's complex or molecule with a partly filled d shell, where ωB97X-D3(BJ) finds that lower. Those states were tested for stability only in that functional, from which the others start. The d⁰ molecules of Cr, Ru and Os were tested too, unless a doubt says otherwise, but are taken as open shells only where all four functionals prefer that by 8 kJ/mol or more, since exact exchange favours it. Other singlet molecules are restricted and untested. r²SCAN has no exact exchange, and usually puts barriers too low. Spin–orbit coupling is left out, but for the levels of free O, OH and halogen atoms, which are from separate first-order PBE0 runs in our DFT code.", "CCSD(T)": "On restricted Hartree–Fock orbitals with a frozen core, in def2-TZVPP, plus MP2's change on going to def2-QZVPP. It isn't extrapolated to a complete basis. Transition metals' outer s and p shells, and the d shells of Ga to Br and In to I, are correlated in these valence bases with no counterpoise correction, which overbinds their saddles and complexes (by up to 26 kJ/mol, or 39%, in a few tests in MP2).", "thermal_terms": "Ideal gases at 1 bar, of rigid rotors with unscaled harmonic vibrations, each in one conformer. The entropy of modes under about 100 cm⁻¹ is damped by Grimme's formula. All the methods share these terms.", "rates": "Transition-state theory from the free reactants over each saddle, with Eckart's tunnelling. That is in series with their meeting, as hard spheres 5 Å across, and with the products' parting, by detailed balance with such a meeting (or for a single product, with its falling apart at kT/h). They're forward rates, in the limit of high pressure, with any complex in a steady state. An error of 10 kJ/mol changes one eightfold at 300 °C. The shared entropies' error can be tenfold too, and isn't in the spread."}, "known_errors": ["Against measurements on small molecules, ωB97M-V missed three of our five marks. Its reaction enthalpies are off by 7 kJ/mol on average (8%) in 27 cases with no transition metal, which passed, and by 20 (24%) in 14 with one, which missed. Its 16 rates of abstraction are off threefold on average, which passed. Its 12 other rates are off twentyfold, and their changes between like cases by 106%, which missed. The worst are its only two of transition metals: Ti(NMe2)4 with NH3 is ten million times too slow, for no known reason, and Fe(CO)4 with H2, which changes spin, 20,000 times too fast. Its 20 activation energies are off by 7 kJ/mol (42%), which missed. In that order CCSD(T), which lacks that Ti case, is off by 6%, 16%, elevenfold, eightfold and 21%. Four more cases have no calculated rate. Nearly all the rates are of silanes and germanes, and none is of Mo, W, Ru, Rh or Ir, nor of an exchange between centres, a silylation, an addition to an oxo or a transfer of O.", "In 47 random cases with a rate, most of them small, a separate search from other random starts gave one over ten times higher in 1 (2%), by 300,000 times, and over ten times lower in 2.", "DFT refines only the potential's lowest saddle for a stage, unless that fails. ", "No site's model was checked against a measurement on a surface. So a small difference between two sites may be chance."], "molecules": {"MoOF4": {"spin": "singlet", "reacting_bonds": ["Mo–F 1.84 Å, order 0.90"], "charges_e": ["Mo +1.13"], "dipole_D": 0.24, "symmetry_number": 4}, "Si(NH2)(OSiH3)3": {"spin": "singlet", "reacting_bonds": ["Si–N 1.70 Å, order 1.31"], "charges_e": ["Si +0.58"], "dipole_D": 1.16, "symmetry_number": 1}, "MoO(NH2)F3": {"spin": "singlet", "reacting_bonds": ["Mo–N 1.90 Å, order 1.27"], "charges_e": ["Mo +1.06"], "dipole_D": 4.47, "symmetry_number": 1}, "SiF(OSiH3)3": {"spin": "singlet", "reacting_bonds": ["Si–F 1.58 Å, order 1.22"], "charges_e": ["Si +0.63"], "dipole_D": 2.32, "symmetry_number": 3}}, "reaction_enthalpy_at_298_K_kJ_mol": {"ωB97M-V": -31.5, "PW6B95-D3(BJ)": -39.4, "PBE0-D3(BJ)": -34.0, "r²SCAN-D4": -29.0, "CCSD(T)": -44.1, "range": "15.1 kJ/mol, 42% of their mean size", "signs": "agree"}, "of_which_zero_point_kJ_mol": -0.7, "reaction_entropy_at_298_K_J_mol_K": 4.9, "ωB97M-V_reaction_free_energy_at_1_bar_kJ_mol": {"100 °C": -33.1, "200 °C": -33.2, "300 °C": -33.4, "400 °C": -33.4}, "paths": [{"whole_spin": "singlet", "tries": 272, "path": "The lowest found. A lower one may exist.", "stages": [{"saddle_between": "the reactants' complex and the products' complex, by descents on the potential, whose saddle is like this one", "imaginary_mode_cm-1": "61i", "enthalpy_over_the_free_reactants_at_298_K_kJ_mol": {"ωB97M-V": -19.0, "PW6B95-D3(BJ)": -20.3, "PBE0-D3(BJ)": -12.5, "r²SCAN-D4": -12.0, "range": "8.3 kJ/mol, 52% of their mean size", "signs": "agree"}, "of_which_zero_point_kJ_mol": 11.2, "entropy_at_298_K_J_mol_K": -229.6, "parting": ["Mo–F 2.19 Å, order 0.31", "Si–N 1.93 Å, order 0.76"], "forming": ["Mo–N 2.10 Å, order 0.76", "Si–F 1.82 Å, order 0.59"], "charge_on_the_first_reactants_atoms_e": 0.04, "structure_Å": "Mo 0.00 0.00 0.00; F -0.86 1.61 0.03; F -0.93 -0.72 1.41; F 0.60 0.18 -1.73; F -1.78 -0.67 -1.08; O 1.44 0.21 0.76; N 0.11 -2.03 -0.55; H 0.89 -2.25 -1.16; H 0.15 -2.66 0.24; Si -1.55 -2.45 -1.45; O -2.56 -2.20 -2.73; Si -3.67 -1.07 -3.19; H -4.57 -0.73 -2.05; H -4.48 -1.67 -4.29; H -3.00 0.16 -3.68; O -2.36 -3.04 -0.17; Si -3.85 -2.84 0.50; H -4.07 -1.42 0.87; H -3.91 -3.69 1.71; H -4.90 -3.27 -0.46; O -0.71 -3.69 -2.17; Si -1.20 -4.62 -3.44; H -0.25 -5.76 -3.51; H -2.58 -5.15 -3.23; H -1.14 -3.87 -4.72"}], "lowest_complexes_found": [{"what": "the reactants' complex", "enthalpy_over_the_free_reactants_at_298_K_kJ_mol": {"ωB97M-V": -90.1, "PW6B95-D3(BJ)": -93.1, "PBE0-D3(BJ)": -85.4, "r²SCAN-D4": -86.3, "range": "7.7 kJ/mol, 9% of their mean size", "signs": "agree"}, "entropy_at_298_K_J_mol_K": -194.8, "parting": ["Mo–F 1.87 Å, order 0.81", "Si–N 1.76 Å, order 1.04"], "forming": ["Mo–N 2.41 Å, order 0.40", "Si–F 2.98 Å, order 0.03"], "charge_on_the_first_reactants_atoms_e": -0.08}]}], "rates": {"°C": [100, 200, 300, 400], "log10_rate_constant_cm3_per_molecule_and_s": {"ωB97M-V": [-15.7, -16.1, -16.3, -16.4], "PW6B95-D3(BJ)": [-15.5, -15.9, -16.1, -16.3], "PBE0-D3(BJ)": [-16.6, -16.8, -16.9, -16.9], "r²SCAN-D4": [-16.7, -16.8, -16.9, -16.9], "range": [1.2, 0.9, 0.8, 0.6]}, "ωB97M-V_log10_chance_per_collision": [-6.1, -6.5, -6.7, -6.8], "ωB97M-V_limited_at_300_°C_by": "a saddle", "ωB97M-V_tunnelling_factor_at_the_highest_saddle": [1.0, 1.0, 1.0, 1.0]}, "doubts": ["Some of these results are doubtful; see the notes after them."], "notes_on_the_results": {"doubts": ["Its highest saddle lies below the free reactants in electronic energy, where transition-state theory overstates the rate. No barrier was sought on the way into the complex before it."]}, "run_times": ["search over shapes, conformers and spins, with the learned potential OrbMol-v2, 4 runs (6 to 19 atoms): 22 to 65 s each on 4 vCPUs (AMD EPYC, Intel Xeon).", "ωB97X-D3(BJ) relaxations and vibrations, and single points in four functionals, in PySCF, 2 runs (6 to 8 atoms): 175 to 719 s each on 8 vCPUs (AMD EPYC, Intel Xeon).", "ωB97X-D3(BJ) relaxations and vibrations, and single points in four functionals, in PySCF, 2 runs (17 to 19 atoms): 857 to 1,183 s each on 16 vCPUs (AMD EPYC).", "search for a reaction's path, with the learned potential OrbMol-v2, 2 runs (25 atoms): 1,779 to 1,961 s each on 16 vCPUs (AMD EPYC).", "ωB97X-D3(BJ) saddle search and vibrations, and single points in four functionals, in PySCF (25 atoms): 2,999 s on 32 vCPUs (AMD EPYC).", "ωB97X-D3(BJ) relaxation of a complex, its vibrations, and single points in four functionals, in PySCF (25 atoms): 4,309 s on 32 vCPUs (AMD EPYC).", "CCSD(T) in a triple-zeta basis, and MP2 in that and a quadruple-zeta one, in PySCF, 2 runs (6 to 8 atoms): 485 to 820 s each on 8 vCPUs (AMD EPYC).", "CCSD(T) in a triple-zeta basis, and MP2 in that and a quadruple-zeta one, in PySCF, 2 runs (17 to 19 atoms): 2,219 to 2,596 s each on 32 vCPUs (AMD EPYC)."]}